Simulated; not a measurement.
{"formula": "LaGd3V4O16", "space_group": "C222", "property": "band gap", "method": {"name": "HSE06, without phonons or spin–orbit coupling", "program": "dft", "known_error": "In our tests on 35 oxides of early transition metals to which it gave over 4 eV, HSE06's gap was always wider than the measured one, mostly an edge of absorption, by 1.0 eV on average."}, "notes": ["Whether the gap is direct is left open, since the calculated cell is nearly 2 copies of a smaller one, whose bands it folds together.", "HSE06 with spin–orbit coupling isn't set up here for magnets.", "The remaining notes are on the crystal's structure and ground state.", "r²SCAN can choose the wrong magnetic order, or give one to a crystal that really has none."], "caution": "The crystal's structure or ground state is in some doubt; see the notes after the results.", "values": {"band_gap_eV": 4.52, "gap_type": null, "least_direct_gap_eV": null, "band_gap_with_spin_orbit_eV": null}, "structure": {"cell": {"a": 6.395, "b": 10.269, "c": 10.31}, "sites": [["La", "2a", 0, 0, 0], ["Gd", "2c", 0.5, 0, 0.5], ["Gd", "4k", 0.25, 0.25, 0.2538], ["V", "2b", 0, 0.5, 0], ["V", "2d", 0, 0, 0.5], ["V", "4k", 0.25, 0.25, 0.7427], ["O", "8l", 0.0771, 0.1618, 0.8329], ["O", "8l", 0.0783, 0.3416, 0.654], ["O", "8l", 0.1658, 0.4076, 0.0919], ["O", "8l", 0.1705, 0.0907, 0.4095]], "relaxed_in": "r²SCAN", "starting_structure": "a guess, made by putting other elements into another crystal's structure, and relaxing or resizing it with learned potentials"}, "ground_state": {"method": "r²SCAN", "program": "dft", "energy_above_hull_meV_per_atom": 5, "band_gap_eV": 3.38, "magnetic_order": "ferrimagnetic", "kind_of_order_is_decided_in_this_method": false}, "notes_on_the_results": {"notes": ["The remaining notes are on the crystal's structure and ground state.", "The magnetic order is undecided, since the lowest states are too close to rank with confidence."]}, "run_times": {"this_property": ["HSE06 single point with band energies (24 atoms, 18 k-points, bands at 4 k-points, spin-polarised): 68 s on 16 vCPUs (Intel Xeon)."]}}